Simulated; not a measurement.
{"formula": "Ra2MgPoO6", "space_group": "Fm-3m", "property": "orbital make-up of the electronic states", "method": {"name": "r²SCAN, with Löwdin's projections of the states", "program": "our DFT code", "known_error": "In our tests on 61 crystals, our DFT code and VASP agreed within 0.05 eV on a centre and 1 point on a share nine times in ten, but another choice of orbitals often changes a share by 10 to 60% of itself, and typically moves a centre by 0.1 eV, or by 0.3 for an early metal's d and 0.7 for a metal's p."}, "notes": ["Our DFT code projects the states on free atoms' orbitals, made orthogonal by Löwdin's method, and our own script averages over energy, so counts and shares are approximate.", "A shell's centre is the mean energy of the middle 80% of its filled states, over all its element's atoms, and its marks are the means around their 10% and 90% points. Its count includes its share of the bonds, so a formally empty shell has one too.", "What a shell has below the lowest energy that is counted, as in the 2s bands of N, O and F, is left out, so its count can be short.", "Energies are from the valence-band top, and states are counted down to −12 eV. A shell may have gaps between its marks, so its centre is a mean and needn't be a level. Weight in a distant band can pull a mark far out, and the centre too.", "The shares of the highest filled and the lowest empty state are means over any states that are degenerate with them. Those within 0.3 eV can differ, since a flatter band nearby can outweigh that state.", "The empty d shell of Ra is projected on for the shares, and not for the counts.", "The d shell of Ra is wide enough to take in part of the neighbours' states, so its weight in the filled states can be too high.", "These states are calculated without spin–orbit coupling, which would split Po 6p.", "The remaining notes are on the crystal's structure and ground state.", "Nearly all the compounds of Po and Ra from which the hull is built are copies of like elements' compounds, so a missing competing phase is likelier than usual."], "caution": "Some of these results are doubtful; see the notes after them.", "values": {"filled_shells": {"Po 6p": {"electrons_per_atom": 1.3, "centre_eV": -4.42, "lower_mark_eV": -5.6, "upper_mark_eV": -3.4}, "O 2p": {"electrons_per_atom": 5.2, "centre_eV": -1.53, "lower_mark_eV": -4.8, "upper_mark_eV": -0.3}}, "shares_within_0.3_eV_of_the_valence_band_top_percent": {"O 2p": 96, "Ra 6d": 1, "the rest": 2}, "shares_within_0.3_eV_of_the_conduction_band_bottom_percent": {"O 2p": 51, "the rest": 48}, "shares_of_the_highest_filled_state_percent": {"O 2p": 99, "the rest": 1}, "shares_of_the_lowest_empty_state_percent": {"O 2p": 46, "the rest": 54}}, "structure": {"cell": {"a": 8.423}, "sites": [["Ra", "8c", 0.25, 0.25, 0.25], ["Mg", "4a", 0, 0, 0], ["Po", "4b", 0.5, 0.5, 0.5], ["O", "24e", 0.2556, 0, 0]], "relaxed_in": "r²SCAN", "starting_structure": "a guess, made by putting other elements into another crystal's structure, with its cell estimated from like compounds, by learned potentials and a fit to DFT's volumes"}, "ground_state": {"method": "r²SCAN", "program": "our DFT code", "energy_above_hull_meV_per_atom": 0, "magnetic_order": "none"}, "notes_on_the_results": {"notes": ["The rest of the states lies in shells that aren't named, such as most elements' outer s, or in no orbital, as between the atoms. At the conduction-band bottom it is so large that the named shells are a poor description. Most metals' empty p shells aren't projected on, so their neighbours' counts and shares take in part of that weight.", "The remaining notes are on the crystal's structure and ground state.", "Spin–orbit coupling narrows the gap in r²SCAN little, if at all. In our tests on such compounds of Pb, Bi or Po, that gap was typically 20 to 30% narrower than HSE06's, which may itself be too wide."]}, "run_times": {"this_property": ["Our DFT code, r²SCAN single point with density of states, 2 runs (10 atoms, 6×6×6 k-mesh, 12×12×12 k-mesh for the density of states): 9 to 12 s each on 16 vCPUs.", "Of these, the runs added for the analysis of the shells (methods run: r²SCAN) used 3.2 vCPU-minutes.", "Of these, the runs added for the analysis of the band edges (methods run: r²SCAN) used 2.4 vCPU-minutes.", "A calculation may also rest on runs that weren't added for it."]}}